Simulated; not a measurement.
{"material": "Pnma Na₂S₅(110) on P-4m2 InGaAs₂(112) [zincblende (110)]", "family": "junctions of semiconductors and insulators", "design": {"substrate": "InGaAs2", "film": "Na2S5", "fit": 1}, "method": "One abrupt interface between two stoichiometric slabs in vacuum, at 0 K, with the film strained to the substrate. Indices are on the axes of each space group's standard setting. Each crystal was relaxed beforehand in r²SCAN+rVV10 in VASP. The learned potential PET-MAD ranked its faces and endings, and with D3 chose the arrangement, and but for magnetic metals and some other magnets set the film's thinning and inner displacements and each slab's far face, which DFT holds as they are. r²SCAN+rVV10 in our DFT code (PAW, 480 eV, dipole correction) relaxed up to 6 Å on each side of the interface, and the same atoms of each slab alone, for up to three pairs of endings. The values are those of the pair with the highest work of separation less the cost of its two cuts, which is the potential's less what the bare slabs gain in DFT. Band edges are those of the unstrained bulk crystals in HSE06, plus any spin–orbit shift from r²SCAN in VASP, lined up by the atoms' potentials in each slab's middle, and followed to the interface along any field there.", "check_against_measurements": {"summary": "The valence offsets were compared with published measurements on 103 pairs, whatever face was measured, and the conduction offsets on 40, many of them derived from measured gaps. They were 0.91 and 0.93 eV off (root mean square). Half of the valence offsets were within 0.38 eV, but 19 missed by over 1 eV, and the worst by 3.9 eV. Sorted afterwards, those with a face that is said to be made neutral by a partly filled plane, or with a warning of a field, did no better than predicting no change, and those with a gap of over 6 eV were about 1.2 eV off. The work and the dipole are unchecked. About a fifth of the library was added after this comparison: most of its magnets, ordered alloys and semimetals, every crystal of over 24 atoms, and those with Pr, Nd or a noble gas.", "properties": {"valence offset": {"bar": "missed, with a mean error in a change of 0.92 eV, against a bar of 0.35 and 1.76 for predicting no change", "least_change_taken_as_resolved": "0.95 eV"}, "conduction offset": {"bar": "missed, with a mean error in a change of 0.70 eV, against a bar of 0.35 and 1.42 for predicting no change", "least_change_taken_as_resolved": "0.95 eV"}}}, "warnings": ["InGaAs₂ is a small ordered cell, which stands for a crystal whose mixed atoms are usually disordered. Its gap and band edges may differ from a random one's by a few tenths of an eV.", "Only those faces of Na₂S₅ that have small cells were tried, so it may have one of lower energy.", "Nothing tests how far the two crystals would react in time, or whether this interface could be grown. Other faces, endings or oxygen contents can give very different values."], "caution": "Some of these results are doubtful; see the notes after them.", "substrate": {"formula": "InGaAs2", "space_group": "P-4m2", "lattice_lengths_A": [4.129, 4.129, 5.929], "face": "(112)", "cells_in_the_ending": 1, "outer_planes_before_relaxing": "InGaAs₂, InGaAs₂ at 2.2 Å", "on_the_relaxed_bare_face": "each element's outermost atom lies at a depth of 0.0 Å for As, 0.7 Å for In and 0.8 Å for Ga", "hse06_gap_eV": 0.56, "r2scan_rvv10_gap_without_spin_orbit_coupling_eV": 0.33, "spin_orbit_coupling_included": true, "bare_ionisation_energy_eV": 5.05, "bare_electron_affinity_eV": 4.49}, "film": {"formula": "Na2S5", "space_group": "Pnma", "lattice_lengths_A": [7.573, 14.385, 5.74], "face": "(110)", "cells_in_the_ending": 1, "outer_planes_before_relaxing": "NaS, S at 0.9 Å, S₃ at 1.5 Å, Na₂ at 2.2 Å (the cut goes through a plane of NaS₂, and leaves it partly filled, with NaS)", "on_the_relaxed_bare_face": "each element's outermost atom lies at a depth of 0.0 Å for S and 0.3 Å for Na", "note": "The lattice lengths are the unstrained crystal's, and the bare levels the strained film's.", "hse06_gap_eV": 2.78, "r2scan_rvv10_gap_without_spin_orbit_coupling_eV": 1.96, "spin_orbit_coupling_included": false, "bare_ionisation_energy_eV": 5.15, "bare_electron_affinity_eV": 2.37}, "fit": "1 cell of Na₂S₅(110) on 2 of InGaAs₂(112), with [001] along [1-10], in 97.2 Å² and 172 atoms; the film is strained by +2.4% and +1.7% in the plane and −1.4% along its normal", "values": {"valence_offset_eV": -1.37, "conduction_offset_eV": 0.85, "work_of_separation_J_per_m2": 0.42, "shortest_distance_across_A": 2.65, "interface_dipole_eV": -1.26, "alignment": "straddling (type I), with the lower conduction edge in InGaAs₂ and the higher valence edge in InGaAs₂"}, "standard_errors": {}, "definitions": {"valence_offset_eV": "The film's valence edge less the substrate's.", "conduction_offset_eV": "The film's conduction edge less the substrate's.", "work_of_separation_J_per_m2": "The energy to part the interface into two relaxed slabs, with the film still strained.", "shortest_distance_across_A": "The shortest distance between an atom of the substrate and one of the film.", "interface_dipole_eV": "How far joining raises the film's levels against the substrate's, from where a common vacuum level puts them."}, "search": ["the learned potential PET-MAD, with D3's dispersion, relaxed 32 placings, and has a work of separation of 0.41 J/m² for this one", "InGaAs₂ ends, before relaxing and in one cell of its face, in InGaAs₂, InGaAs₂ at 2.2 Å", "Na₂S₅ ends, before relaxing and in one cell of its face, in NaS, S at 0.9 Å, S₃ at 1.5 Å, Na₂ at 2.2 Å (the cut goes through a plane of NaS₂, and leaves it partly filled, with NaS)", "InGaAs₂'s indices are on its ordered cell's axes, and its (112) is the (110) face of its parent zincblende"], "other_endings": [], "bonding": "shortest distance across 2.65 Å (S–In, the film's atom first); contacts within 1.17 times their covalent radii and 0.7 Å of both atoms' shortest: S–In 2.1 per nm² at 2.65 Å, Na–As 2.1 per nm² at 2.74–3.07 Å, Na–Ga 1.0 per nm² at 3.08 Å", "structure": {"cell_A": [[5.839, 0.0, 0.0], [0.0, 16.643, 0.0], [0.0, 0.0, 57.6]], "symbols": "As In Ga As As In Ga As As In Ga As As In Ga As As In Ga As As In Ga As As In Ga As As In Ga As As In Ga As As In Ga As As In Ga As As In Ga As As In Ga As As In Ga As As In Ga As As In Ga As As In Ga As As In Ga As As In Ga As As In Ga As As In Ga As As In Ga As S Na S S S S Na Na S S S S S Na Na S S S S S Na Na S S S S S Na Na S S S S S Na Na S S S S S Na Na S S S S S Na Na S S S S S Na Na S S S S S Na Na S S S S S Na Na S S S S S Na Na S S S S Na S", "substrate_atoms": 88, "positions_from_the_learned_potential_A": [[4.31, 1.68, 7.21], [5.43, 3.92, 7.95], [5.42, 8.0, 8.02], [4.08, 6.08, 7.37], [1.47, 7.96, 9.55], [2.94, 1.8, 9.49], [2.93, 5.97, 9.56], [1.48, 3.97, 9.72], [4.37, 5.92, 11.6], [5.82, 8.09, 11.72], [5.82, 3.9, 11.72], [4.33, 1.92, 11.74], [1.46, 3.85, 13.69], [2.92, 6.02, 13.78], [2.92, 1.86, 13.78], [1.46, 8.18, 13.86], [4.38, 1.8, 15.77], [5.84, 3.97, 15.86], [-0.0, 8.13, 15.86], [4.38, 6.13, 15.94], [1.46, 8.08, 17.85], [2.92, 1.92, 17.94], [2.92, 6.08, 17.94], [1.46, 4.09, 18.02], [4.38, 6.03, 19.93], [-0.0, 8.19, 20.02], [5.84, 4.03, 20.02], [4.38, 2.04, 20.1], [1.46, 3.98, 22.01], [2.92, 6.15, 22.1], [2.92, 1.98, 22.1], [1.46, 8.31, 22.18], [4.33, 1.94, 24.14], [5.84, 4.08, 24.18], [0.02, 8.23, 24.2], [4.37, 6.25, 24.28], [1.45, 8.17, 26.24], [2.92, 2.03, 26.39], [2.97, 6.23, 26.36], [1.47, 4.22, 26.34], [4.11, 6.13, 28.54], [5.43, 16.61, 28.17], [5.41, 4.21, 27.88], [4.23, 2.23, 28.66], [4.31, 10.0, 7.21], [5.43, 12.24, 7.95], [5.42, 16.32, 8.02], [4.08, 14.4, 7.37], [1.47, 16.28, 9.55], [2.94, 10.12, 9.49], [2.93, 14.29, 9.56], [1.48, 12.29, 9.72], [4.37, 14.24, 11.6], [5.82, 16.42, 11.72], [5.82, 12.22, 11.72], [4.33, 10.24, 11.74], [1.46, 12.17, 13.69], [2.92, 14.34, 13.78], [2.92, 10.18, 13.78], [1.46, 16.5, 13.86], [4.38, 10.13, 15.77], [5.84, 12.29, 15.86], [-0.0, 16.45, 15.86], [4.38, 14.46, 15.94], [1.46, 16.4, 17.85], [2.92, 10.24, 17.94], [2.92, 14.4, 17.94], [1.46, 12.41, 18.02], [4.38, 14.35, 19.93], [-0.0, 16.52, 20.02], [5.84, 12.35, 20.02], [4.38, 10.36, 20.1], [1.46, 12.3, 22.01], [2.92, 14.47, 22.1], [2.92, 10.31, 22.1], [1.46, 16.63, 22.18], [4.34, 10.2, 24.12], [5.77, 12.36, 24.1], [0.0, 16.62, 24.19], [4.4, 14.59, 24.2], [1.41, 16.52, 26.23], [3.02, 10.25, 26.42], [2.85, 14.53, 26.1], [1.57, 12.43, 26.14], [4.18, 14.31, 28.07], [5.76, 8.18, 28.37], [5.57, 12.39, 27.64], [4.46, 10.5, 28.62], [4.65, 13.72, 50.39], [2.33, 15.34, 50.06], [3.06, 12.8, 49.46], [5.54, 15.06, 49.06], [4.81, 4.07, 48.94], [4.57, 0.29, 49.09], [0.94, 2.23, 48.1], [3.86, 10.54, 47.98], [3.21, 4.08, 47.68], [2.97, 0.16, 47.77], [2.34, 6.0, 47.69], [0.28, 12.21, 47.12], [4.84, 8.18, 47.0], [2.67, 14.02, 46.9], [5.6, 5.4, 46.45], [1.84, 11.21, 46.2], [3.22, 7.18, 46.22], [5.21, 13.39, 45.67], [5.79, 2.59, 45.57], [0.29, 15.26, 45.59], [3.85, 0.52, 44.99], [0.96, 8.76, 44.97], [1.6, 2.4, 44.35], [1.92, 15.11, 44.33], [2.51, 4.27, 44.26], [4.53, 10.39, 43.82], [0.0, 6.43, 43.71], [2.13, 12.3, 43.66], [5.05, 3.59, 43.0], [2.92, 9.45, 42.95], [1.61, 5.48, 42.83], [5.43, 11.61, 42.4], [4.83, 0.78, 42.32], [4.52, 13.48, 42.32], [0.95, 15.36, 41.67], [3.88, 7.04, 41.68], [3.23, 0.6, 41.04], [2.91, 13.31, 41.03], [2.31, 2.47, 40.95], [0.3, 8.6, 40.52], [4.83, 4.64, 40.41], [2.7, 10.5, 40.36], [5.61, 1.78, 39.7], [1.9, 7.63, 39.65], [3.23, 3.67, 39.53], [5.24, 9.8, 39.09], [5.83, 15.61, 39.02], [0.31, 11.68, 39.0], [3.87, 13.55, 38.38], [0.96, 5.23, 38.37], [1.6, 15.43, 37.74], [1.92, 11.5, 37.72], [2.51, 0.66, 37.65], [4.53, 6.78, 37.21], [0.0, 2.81, 37.1], [2.13, 8.69, 37.05], [5.05, 16.62, 36.4], [2.92, 5.84, 36.34], [1.61, 1.87, 36.23], [5.43, 8.0, 35.79], [4.83, 13.81, 35.72], [4.44, 9.82, 35.63], [0.92, 11.7, 35.12], [3.86, 3.48, 35.08], [3.15, 13.69, 34.54], [2.86, 9.63, 34.29], [2.31, 15.59, 34.44], [0.22, 5.09, 33.76], [4.81, 1.06, 33.82], [2.55, 6.85, 33.68], [5.62, 14.94, 33.3], [1.88, 4.16, 33.0], [3.22, 0.07, 32.94], [5.08, 6.14, 32.24], [5.77, 11.85, 32.51], [0.11, 8.03, 32.02], [3.72, 9.96, 31.58], [0.96, 1.82, 31.97], [1.5, 11.85, 31.16], [1.48, 8.01, 30.48], [2.43, 13.72, 31.38], [0.27, 16.1, 30.69], [5.04, 13.43, 30.52], [1.92, 15.02, 29.88]], "relaxed_positions_A": [[4.31, 1.68, 7.21], [5.43, 3.92, 7.95], [5.42, 8.0, 8.02], [4.08, 6.08, 7.37], [1.47, 7.96, 9.55], [2.94, 1.8, 9.49], [2.93, 5.97, 9.56], [1.48, 3.97, 9.72], [4.37, 5.92, 11.6], [5.82, 8.09, 11.72], [5.82, 3.9, 11.72], [4.33, 1.92, 11.74], [1.46, 3.85, 13.69], [2.92, 6.02, 13.78], [2.92, 1.86, 13.78], [1.46, 8.18, 13.86], [4.38, 1.8, 15.77], [5.84, 3.97, 15.86], [0.0, 8.13, 15.86], [4.38, 6.13, 15.94], [1.46, 8.08, 17.85], [2.92, 1.92, 17.94], [2.92, 6.08, 17.94], [1.46, 4.09, 18.02], [4.38, 6.03, 19.93], [0.0, 8.19, 20.02], [5.84, 4.03, 20.02], [4.38, 2.04, 20.1], [1.46, 3.98, 22.01], [2.92, 6.15, 22.1], [2.92, 1.98, 22.1], [1.46, 8.31, 22.18], [4.32, 1.94, 24.15], [5.83, 4.08, 24.17], [0.02, 8.23, 24.19], [4.37, 6.25, 24.28], [1.45, 8.16, 26.23], [2.92, 2.04, 26.41], [2.97, 6.22, 26.36], [1.47, 4.22, 26.35], [4.09, 6.11, 28.56], [5.43, 16.59, 28.16], [5.41, 4.2, 27.88], [4.25, 2.22, 28.69], [4.31, 10.0, 7.21], [5.43, 12.24, 7.95], [5.42, 16.32, 8.02], [4.08, 14.4, 7.37], [1.47, 16.28, 9.55], [2.94, 10.12, 9.49], [2.93, 14.29, 9.56], [1.48, 12.29, 9.72], [4.37, 14.24, 11.6], [5.82, 16.42, 11.72], [5.82, 12.22, 11.72], [4.33, 10.24, 11.74], [1.46, 12.17, 13.69], [2.92, 14.34, 13.78], [2.92, 10.18, 13.78], [1.46, 16.5, 13.86], [4.38, 10.13, 15.77], [5.84, 12.29, 15.86], [0.0, 16.45, 15.86], [4.38, 14.46, 15.94], [1.46, 16.4, 17.85], [2.92, 10.24, 17.94], [2.92, 14.4, 17.94], [1.46, 12.41, 18.02], [4.38, 14.35, 19.93], [0.0, 16.52, 20.02], [5.84, 12.35, 20.02], [4.38, 10.36, 20.1], [1.46, 12.3, 22.01], [2.92, 14.47, 22.1], [2.92, 10.31, 22.1], [1.46, 16.63, 22.18], [4.34, 10.19, 24.13], [5.77, 12.35, 24.1], [-0.0, 16.63, 24.18], [4.42, 14.59, 24.2], [1.4, 16.53, 26.23], [3.01, 10.24, 26.42], [2.83, 14.54, 26.07], [1.57, 12.43, 26.14], [4.15, 14.3, 28.06], [5.74, 8.16, 28.35], [5.55, 12.37, 27.61], [4.45, 10.48, 28.63], [4.67, 13.78, 50.39], [2.34, 15.4, 50.06], [3.08, 12.86, 49.46], [5.55, 15.12, 49.06], [4.83, 4.13, 48.94], [4.59, 0.35, 49.08], [0.95, 2.29, 48.1], [3.88, 10.6, 47.98], [3.23, 4.15, 47.68], [2.99, 0.22, 47.77], [2.36, 6.06, 47.69], [0.3, 12.27, 47.12], [4.85, 8.24, 47.0], [2.68, 14.08, 46.89], [5.62, 5.46, 46.45], [1.85, 11.27, 46.2], [3.23, 7.25, 46.22], [5.23, 13.45, 45.67], [5.81, 2.65, 45.57], [0.31, 15.32, 45.59], [3.87, 0.58, 44.99], [0.98, 8.83, 44.97], [1.61, 2.46, 44.35], [1.93, 15.18, 44.33], [2.53, 4.34, 44.26], [4.55, 10.46, 43.82], [0.02, 6.49, 43.71], [2.15, 12.36, 43.66], [5.07, 3.65, 43.0], [2.94, 9.51, 42.95], [1.63, 5.55, 42.83], [5.45, 11.67, 42.4], [4.85, 0.84, 42.32], [4.54, 13.55, 42.32], [0.97, 15.42, 41.67], [3.89, 7.1, 41.68], [3.25, 0.66, 41.04], [2.93, 13.37, 41.03], [2.33, 2.54, 40.95], [0.32, 8.66, 40.52], [4.84, 4.7, 40.41], [2.71, 10.56, 40.35], [5.63, 1.84, 39.7], [1.92, 7.7, 39.65], [3.25, 3.74, 39.53], [5.26, 9.86, 39.09], [5.84, 15.68, 39.02], [0.33, 11.74, 39.0], [3.89, 13.62, 38.37], [0.97, 5.29, 38.37], [1.61, 15.49, 37.74], [1.93, 11.56, 37.72], [2.53, 0.72, 37.65], [4.55, 6.84, 37.21], [0.02, 2.88, 37.1], [2.15, 8.75, 37.05], [5.07, 16.68, 36.4], [2.94, 5.9, 36.34], [1.63, 1.93, 36.23], [5.45, 8.06, 35.79], [4.85, 13.87, 35.72], [4.43, 9.86, 35.65], [0.94, 11.72, 35.1], [3.88, 3.52, 35.05], [3.18, 13.74, 34.51], [2.86, 9.64, 34.31], [2.32, 15.63, 34.43], [0.24, 5.11, 33.77], [4.83, 1.1, 33.81], [2.59, 6.85, 33.62], [5.67, 14.92, 33.24], [1.88, 4.13, 33.01], [3.26, 0.09, 32.92], [5.11, 6.12, 32.22], [5.79, 11.84, 32.52], [0.12, 8.03, 32.02], [3.72, 9.94, 31.56], [0.92, 1.85, 31.82], [1.51, 11.82, 31.14], [1.49, 8.04, 30.48], [2.46, 13.67, 31.35], [0.29, 16.05, 30.66], [5.05, 13.37, 30.48], [1.96, 14.94, 29.82]], "largest_force_eV_per_A": 0.021}, "notes_on_the_results": {"warnings": ["Na₂S₅'s bare levels, and so the dipole, are those of its partly filled plane, and may be far from a real surface's. So may the line-up, where the crystals hardly bond."]}, "run_times": ["structure search with the learned potential PET-MAD and D3 (172 atoms): 335 s on 16 vCPUs (AMD EPYC).", "r²SCAN+rVV10 potentials and edges of a bulk crystal in our DFT code, 2 runs (4 to 28 atoms): 6 to 12 s each on 16 vCPUs (AMD EPYC).", "HSE06 band edges of a bulk crystal in our DFT code (4 atoms): 7 s on 16 vCPUs (AMD EPYC).", "HSE06 band edges of a bulk crystal in our DFT code (28 atoms): 9 s on 60 vCPUs (AMD EPYC).", "r²SCAN+rVV10 relaxation of a slab in our DFT code, 3 runs (84 to 172 atoms): 123 to 586 s each on 16 vCPUs (AMD EPYC, Intel Xeon).", "r²SCAN+rVV10 single point of a slab in our DFT code, 3 runs (84 to 172 atoms): 31 to 355 s each on 16 vCPUs (AMD EPYC, Intel Xeon)."]}